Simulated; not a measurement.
{"material": "amorphous Si₉₀Al₁₀ oxynitride with 35% N", "family": "silicate, aluminate and oxynitride glasses", "design": {"Al": 10, "Mg": 0, "Sr": 0, "La": 0, "Y": 0, "Sc": 0, "Ta": 0, "Ti": 0, "nitrogen": 35}, "nominal_atomic_percent": {"Si": 33.84, "Al": 3.76, "O": 40.56, "N": 21.84}, "method": "One small cell of this glass, which a learned potential quenched from the melt. r²SCAN in the DFT code relaxed the atoms without spin, in a cell whose volume the potential had set, and HSE06 was run on the result. A gap lies between a cell's highest filled and lowest empty levels at Γ, so tail and defect states count. The formation energy is from the elements' crystals and O₂ and N₂ molecules, with no correction. The quench is many orders of magnitude faster than any real melt's, and the glass has no hydrogen or pores, so a deposited film may be denser or lighter. This composition may crystallise, unmix or lose nitrogen when it is really melted.", "check_against_measurements": "None of these values has been checked against measurements.", "atoms_in_the_cell": {"Al": 3, "N": 17, "O": 33, "Si": 27}, "shows_crystalline_order": false, "formation_energy_ev_per_atom": -2.187, "r2scan_gap_ev": 3.543, "hse06_gap_ev": 4.481, "relaxation": {"converged": true, "steps": 5, "energy_change_ev": -0.095, "largest_force_left_ev_per_angstrom": 0.023}, "structure_from_the_learned_potential": {"cubic_cell_side_angstrom": 10.055, "positions_angstrom": {"Al": [[7.778, 1.145, 0.395], [4.217, 6.833, 7.128], [1.412, 7.317, 3.345]], "N": [[3.395, 0.257, 1.03], [9.057, 5.743, 0.779], [9.18, 1.464, 5.941], [8.837, 6.537, 6.539], [9.882, 2.518, 3.763], [5.695, 7.038, 3.99], [8.477, 7.267, 3.169], [8.716, 9.428, 7.996], [8.799, 9.613, 0.739], [0.049, 7.631, 8.887], [8.345, 2.363, 1.631], [0.495, 7.991, 4.875], [2.375, 7.367, 7.21], [6.645, 0.891, 6.656], [2.907, 7.263, 4.399], [4.429, 1.592, 5.9], [7.014, 2.092, 4.063]], "O": [[0.63, 5.799, 2.923], [9.553, 4.591, 8.497], [5.004, 8.365, 0.312], [5.527, 2.759, 8.22], [3.986, 4.866, 3.488], [0.526, 3.665, 0.917], [6.988, 4.434, 9.57], [3.149, 1.267, 3.593], [7.607, 4.043, 7.017], [1.439, 8.477, 2.014], [6.1, 0.799, 0.48], [4.52, 0.332, 8.549], [4.421, 5.608, 5.933], [2.462, 9.7, 5.685], [4.573, 6.324, 8.727], [6.802, 8.824, 2.257], [1.827, 2.208, 5.712], [7.653, 8.46, 5.372], [8.829, 0.003, 3.496], [6.589, 6.372, 1.309], [5.645, 9.757, 4.427], [8.103, 4.616, 3.114], [7.517, 6.959, 8.879], [2.657, 7.764, 9.92], [5.86, 3.723, 2.056], [4.074, 5.705, 1.121], [3.412, 3.048, 1.618], [1.216, 1.484, 1.805], [8.008, 1.937, 8.673], [5.263, 8.111, 6.531], [1.595, 5.566, 9.407], [1.16, 9.853, 9.676], [0.028, 4.134, 5.982]], "Si": [[4.34, 4.334, 2.016], [7.266, 3.222, 2.691], [8.669, 7.621, 7.916], [7.014, 3.359, 8.372], [10.038, 2.545, 2.021], [9.148, 5.734, 2.487], [8.626, 1.424, 4.265], [9.733, 9.227, 9.431], [5.925, 1.161, 5.085], [4.819, 9.995, 0.086], [4.208, 6.162, 4.448], [2.839, 1.572, 2.028], [2.132, 9.184, 0.761], [9.033, 4.864, 6.966], [6.013, 8.334, 5.145], [0.207, 4.883, 9.95], [6.704, 7.258, 2.672], [8.408, 9.083, 2.296], [4.219, 6.953, 0.071], [2.941, 1.126, 5.206], [8.962, 7.526, 5.054], [1.615, 7.047, 8.68], [0.322, 2.645, 5.398], [5.167, 1.353, 7.451], [2.038, 8.094, 5.663], [7.522, 5.878, 0.05], [8.224, 0.841, 7.242]]}}, "structure_relaxed_by_dft": {"cubic_cell_side_angstrom": 10.055, "positions_angstrom": {"Al": [[7.768, 1.12, 0.406], [4.201, 6.816, 7.109], [1.41, 7.326, 3.348]], "N": [[3.391, 0.249, 1.042], [9.07, 5.762, 0.776], [9.173, 1.458, 5.934], [8.848, 6.537, 6.534], [9.881, 2.525, 3.761], [5.673, 7.045, 3.982], [8.476, 7.269, 3.159], [8.722, 9.422, 7.996], [8.794, 9.602, 0.734], [0.049, 7.618, 8.901], [8.353, 2.353, 1.624], [0.482, 8.009, 4.872], [2.37, 7.361, 7.197], [6.64, 0.877, 6.661], [2.9, 7.265, 4.401], [4.43, 1.585, 5.908], [7.022, 2.09, 4.063]], "O": [[0.638, 5.795, 2.928], [9.549, 4.61, 8.513], [5.006, 8.357, 0.305], [5.535, 2.743, 8.23], [3.972, 4.863, 3.484], [0.543, 3.686, 0.927], [7.001, 4.425, 9.582], [3.131, 1.288, 3.599], [7.614, 4.038, 7.028], [1.395, 8.477, 1.994], [6.086, 0.806, 0.501], [4.526, 0.315, 8.554], [4.414, 5.585, 5.926], [2.455, 9.706, 5.677], [4.561, 6.322, 8.719], [6.808, 8.827, 2.26], [1.826, 2.217, 5.725], [7.637, 8.449, 5.372], [8.832, 0.0, 3.48], [6.602, 6.376, 1.309], [5.64, 9.775, 4.424], [8.133, 4.613, 3.101], [7.521, 6.948, 8.872], [2.662, 7.778, 9.919], [5.877, 3.738, 2.078], [4.089, 5.718, 1.117], [3.438, 3.045, 1.615], [1.221, 1.492, 1.8], [8.016, 1.922, 8.678], [5.222, 8.11, 6.499], [1.616, 5.581, 9.418], [1.156, 9.857, 9.669], [0.021, 4.128, 5.991]], "Si": [[4.352, 4.34, 2.02], [7.283, 3.218, 2.706], [8.684, 7.608, 7.911], [7.015, 3.355, 8.371], [10.044, 2.557, 2.017], [9.161, 5.752, 2.489], [8.633, 1.418, 4.259], [9.737, 9.21, 9.436], [5.925, 1.174, 5.095], [4.814, 9.994, 0.095], [4.19, 6.156, 4.45], [2.841, 1.577, 2.03], [2.113, 9.193, 0.762], [9.039, 4.864, 6.976], [5.994, 8.35, 5.134], [0.226, 4.903, 9.953], [6.69, 7.262, 2.677], [8.419, 9.052, 2.296], [4.211, 6.954, 0.056], [2.934, 1.129, 5.216], [8.96, 7.538, 5.041], [1.628, 7.054, 8.666], [0.318, 2.641, 5.407], [5.167, 1.335, 7.455], [2.034, 8.101, 5.658], [7.535, 5.882, 0.049], [8.215, 0.834, 7.235]]}}, "run_times": ["a learned potential's quench at 7 K/ps in LAMMPS, 4 melts to a run, 4 runs (399 atoms): 4,782 to 5,198 s each on 4 vCPUs (AMD EPYC).", "a learned potential's quench of 6 small cells in LAMMPS (80 atoms): 205 s on 4 vCPUs (AMD EPYC).", "r²SCAN relaxation, 6 runs (77 to 80 atoms): 11 to 76 s each on 16 vCPUs (AMD EPYC, Intel Xeon).", "r²SCAN single point, 6 runs (77 to 80 atoms): 7 to 11 s each on 16 vCPUs (Intel Xeon).", "HSE06 single point, 6 runs (77 to 80 atoms): 17 to 34 s each on 16 vCPUs (Intel Xeon)."]}